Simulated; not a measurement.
{"material": "Fm-3m LiI(100) on R-3m RbLaSe₂(10-11)", "family": "junctions of semiconductors and insulators", "design": {"substrate": "RbLaSe2", "film": "LiI", "fit": 1}, "method": "One abrupt interface between two stoichiometric slabs in vacuum, at 0 K, with the film strained to the substrate. Indices are on the axes of each space group's standard setting. Each crystal was relaxed beforehand in r²SCAN+rVV10 in VASP. The learned potential PET-MAD ranked its faces and endings, and with D3 chose the arrangement, and but for magnetic metals and some other magnets set the film's thinning and inner displacements and each slab's far face, which DFT holds as they are. r²SCAN+rVV10 in our DFT code (PAW, 480 eV, dipole correction) relaxed up to 6 Å on each side of the interface, and the same atoms of each slab alone, for up to three pairs of endings. The values are those of the pair with the highest work of separation less the cost of its two cuts, which is the potential's less what the bare slabs gain in DFT. Band edges are those of the unstrained bulk crystals in HSE06, plus any spin–orbit shift from r²SCAN in VASP, lined up by the atoms' potentials in each slab's middle, and followed to the interface along any field there.", "check_against_measurements": {"summary": "The valence offsets were compared with published measurements on 103 pairs, whatever face was measured, and the conduction offsets on 40, many of them derived from measured gaps. They were 0.91 and 0.93 eV off (root mean square). Half of the valence offsets were within 0.38 eV, but 19 missed by over 1 eV, and the worst by 3.9 eV. Sorted afterwards, those with a face that is said to be made neutral by a partly filled plane, or with a warning of a field, did no better than predicting no change, and those with a gap of over 6 eV were about 1.2 eV off. The work and the dipole are unchecked. About a fifth of the library was added after this comparison: most of its magnets, ordered alloys and semimetals, every crystal of over 24 atoms, and those with Pr, Nd or a noble gas.", "properties": {"valence offset": {"bar": "missed, with a mean error in a change of 0.92 eV, against a bar of 0.35 and 1.76 for predicting no change", "least_change_taken_as_resolved": "0.95 eV"}, "conduction offset": {"bar": "missed, with a mean error in a change of 0.70 eV, against a bar of 0.35 and 1.42 for predicting no change", "least_change_taken_as_resolved": "0.95 eV"}}}, "known_limit": "Our DFT code often warns that a k-mesh, which is shifted off Γ, lacks the crystal's symmetry. For 107 bulk crystals with that warning, the HSE06 gaps were within 0.1 eV of VASP's. Its effect on the slabs is untested.", "warnings": ["Nothing tests how far the two crystals would react in time, or whether this interface could be grown. Other faces, endings or oxygen contents can give very different values."], "caution": "Some of these results are doubtful; see the notes after them.", "substrate": {"formula": "RbLaSe2", "space_group": "R-3m", "lattice_lengths_A": [4.443, 4.443, 23.658], "face": "(10-11)", "cells_in_the_ending": 2, "outer_planes_before_relaxing": "Rb, Se₂ at 0.9 Å, La₂ at 1.9 Å, Se₂ at 2.9 Å", "on_the_relaxed_bare_face": "each element's outermost atom lies at a depth of 0.0 Å for Rb, 0.9 Å for Se and 2.0 Å for La", "hse06_gap_eV": 2.87, "r2scan_rvv10_gap_without_spin_orbit_coupling_eV": 2.58, "spin_orbit_coupling_included": true, "bare_ionisation_energy_eV": 4.77, "bare_electron_affinity_eV": 1.9}, "film": {"formula": "LiI", "space_group": "Fm-3m", "lattice_lengths_A": [5.97, 5.97, 5.97], "face": "(100)", "cells_in_the_ending": 1, "outer_planes_before_relaxing": "LiI, LiI at 3.0 Å", "on_the_relaxed_bare_face": "each element's outermost atom lies at a depth of 0.0 Å for I and 0.3 Å for Li", "note": "The lattice lengths are the unstrained crystal's, and the bare levels the strained film's.", "hse06_gap_eV": 4.96, "r2scan_rvv10_gap_without_spin_orbit_coupling_eV": 4.96, "spin_orbit_coupling_included": true, "bare_ionisation_energy_eV": 6.13, "bare_electron_affinity_eV": 1.17}, "fit": "8 cells of LiI(100) on 4 of RbLaSe₂(10-11), with [01-1] along [01-1-1], in 142.0 Å² and 192 atoms; the film is strained by +2.2% and −2.6% in the plane and +0.4% along its normal", "values": {"valence_offset_eV": -0.93, "conduction_offset_eV": 1.17, "work_of_separation_J_per_m2": 0.4, "shortest_distance_across_A": 2.43, "interface_dipole_eV": 0.44, "alignment": "straddling (type I), with the lower conduction edge in RbLaSe₂ and the higher valence edge in RbLaSe₂"}, "standard_errors": {}, "definitions": {"valence_offset_eV": "The film's valence edge less the substrate's.", "conduction_offset_eV": "The film's conduction edge less the substrate's.", "work_of_separation_J_per_m2": "The energy to part the interface into two relaxed slabs, with the film still strained.", "shortest_distance_across_A": "The shortest distance between an atom of the substrate and one of the film.", "interface_dipole_eV": "How far joining raises the film's levels against the substrate's, from where a common vacuum level puts them."}, "search": ["the learned potential PET-MAD, with D3's dispersion, relaxed 32 placings, and has a work of separation of 0.43 J/m² for this one", "RbLaSe₂(10-11) is made neutral by a partly filled outer plane, and ends, before relaxing and in 2 cells of its face, in Rb, Se₂ at 0.9 Å, La₂ at 1.9 Å, Se₂ at 2.9 Å", "LiI ends, before relaxing and in one cell of its face, in LiI, LiI at 3.0 Å"], "other_endings": [], "bonding": "shortest distance across 2.43 Å (Li–Se, the film's atom first); contacts within 1.17 times their covalent radii and 0.7 Å of both atoms' shortest: Li–Se 2.8 per nm² at 2.43–2.49 Å, I–La 2.8 per nm² at 3.39–3.67 Å, I–Rb 3.5 per nm² at 3.42–3.82 Å, Li–Rb 1.4 per nm² at 3.68–3.74 Å", "structure": {"cell_A": [[-2.221, 7.99, 0.0], [-15.55, -7.99, 0.0], [0.0, 0.0, 53.76]], "symbols": "Rb Se Se La La Se Se Rb Rb Se Se La La Se Se Rb Rb Se Se La La Se Se Rb Rb Se Se La La Se Se Rb Rb Se Se La La Se Se Rb Rb Se Se La La Se Se Rb Rb Se Se La La Se Se Rb Rb Se Se La La Se Se Rb Rb Se Se La La Se Se Rb Rb Se Se La La Se Se Rb Li I Li I Li I Li I Li I Li I Li I Li I Li I Li I Li I Li I Li I Li I Li I Li I Li I Li I Li I Li I Li I Li I Li I Li I Li I Li I Li I Li I Li I Li I Li I Li I Li I Li I Li I Li I Li I Li I Li I Li I Li I Li I Li I Li I Li I Li I Li I Li I Li I Li I Li I Li I Li I Li I Li I Li I", "substrate_atoms": 80, "positions_from_the_learned_potential_A": [[-4.48, 5.14, 7.16], [-2.26, 7.45, 8.08], [-4.4, -0.47, 8.05], [-6.68, 0.95, 9.16], [-2.2, 1.04, 9.2], [-4.47, 2.96, 10.01], [-8.86, 2.89, 10.05], [-2.17, 5.42, 10.86], [-6.71, 5.44, 10.85], [-6.65, -0.03, 11.9], [-2.23, -0.03, 11.91], [-4.44, 1.83, 12.84], [-8.89, 1.83, 12.84], [-2.22, 3.63, 13.84], [-6.66, 3.63, 13.84], [-6.66, -1.85, 14.74], [-4.44, 6.14, 14.74], [-4.44, 0.65, 15.63], [-8.89, 0.65, 15.63], [-2.22, 2.45, 16.64], [-6.66, 2.45, 16.64], [-8.89, 4.25, 17.64], [-4.44, 4.25, 17.64], [-4.44, -1.24, 18.53], [-2.22, 6.75, 18.53], [-2.22, 1.27, 19.43], [-6.66, 1.27, 19.43], [-8.88, 3.06, 20.45], [-4.44, 3.06, 20.44], [-6.66, 4.86, 21.42], [-2.22, 4.84, 21.43], [-2.14, -0.64, 22.39], [-6.72, -0.59, 22.37], [-8.95, 1.93, 23.19], [-4.42, 1.86, 23.15], [-6.68, 3.65, 24.18], [-2.19, 3.7, 24.2], [-4.43, 5.28, 25.13], [-6.64, -2.56, 25.11], [-4.28, -0.21, 25.79], [-11.14, -2.85, 7.16], [-8.93, -0.54, 8.08], [-13.28, -0.47, 8.05], [-15.57, 0.95, 9.16], [-11.09, 1.04, 9.2], [-11.14, -5.03, 10.01], [-15.52, -5.1, 10.05], [-8.84, -2.57, 10.86], [-13.37, -2.55, 10.85], [-15.54, -0.03, 11.9], [-11.12, -0.03, 11.91], [-13.33, 1.83, 12.84], [-15.55, -6.16, 12.84], [-8.89, -4.36, 13.84], [-13.33, -4.36, 13.84], [-15.55, -1.85, 14.74], [-11.11, -1.85, 14.74], [-13.33, 0.65, 15.63], [-15.55, -7.34, 15.63], [-11.11, 2.45, 16.64], [-13.33, -5.54, 16.64], [-15.55, -3.74, 17.64], [-11.11, -3.74, 17.64], [-13.33, -1.24, 18.53], [-8.89, -1.24, 18.53], [-11.11, 1.27, 19.43], [-13.33, -6.72, 19.43], [-15.55, -4.93, 20.45], [-11.11, -4.92, 20.43], [-13.33, -3.12, 21.42], [-8.9, -3.11, 21.4], [-11.06, -0.61, 22.36], [-15.59, -0.62, 22.4], [-15.54, -6.09, 23.18], [-13.3, 1.92, 23.16], [-13.35, -4.29, 24.18], [-8.87, -4.17, 24.18], [-11.16, -2.59, 25.13], [-15.53, -2.61, 25.17], [-13.24, -0.03, 25.78], [-16.38, 0.42, 46.33], [-1.25, 1.92, 46.6], [-1.24, 1.93, 43.67], [-16.38, 0.43, 43.54], [-16.39, 0.43, 40.61], [-1.26, 1.93, 40.61], [-1.26, 1.93, 37.62], [-16.39, 0.43, 37.62], [-16.39, 0.43, 34.62], [-1.26, 1.93, 34.62], [-1.57, 2.21, 31.91], [-16.27, 0.47, 31.6], [-16.02, 0.15, 28.86], [-2.12, 2.22, 27.41], [-15.27, -3.57, 46.33], [-2.36, 5.92, 46.6], [-2.35, 5.92, 43.67], [-15.27, -3.57, 43.54], [-15.28, -3.57, 40.61], [-2.37, 5.92, 40.61], [-2.37, 5.92, 37.62], [-15.28, -3.57, 37.62], [-15.28, -3.57, 34.62], [-2.37, 5.92, 34.62], [-2.34, 5.91, 31.55], [-15.36, -3.66, 31.6], [-15.68, -3.47, 27.53], [-2.37, 6.18, 28.64], [-2.78, -0.57, 46.33], [-5.41, 0.92, 46.6], [-5.4, 0.93, 43.67], [-2.78, -0.57, 43.54], [-2.78, -0.57, 40.61], [-5.42, 0.93, 40.61], [-5.42, 0.93, 37.62], [-2.78, -0.57, 37.62], [-2.78, -0.57, 34.62], [-5.42, 0.93, 34.62], [-5.51, 0.99, 31.83], [-2.71, -0.36, 31.69], [-2.4, -0.25, 28.94], [-6.49, 2.12, 27.12], [-3.89, 3.42, 46.33], [-6.52, 4.92, 46.6], [-6.51, 4.92, 43.67], [-3.89, 3.42, 43.54], [-3.89, 3.42, 40.61], [-6.53, 4.92, 40.61], [-6.53, 4.92, 37.62], [-3.89, 3.42, 37.62], [-3.89, 3.42, 34.62], [-6.53, 4.92, 34.62], [-6.58, 5.05, 31.53], [-4.05, 3.49, 31.5], [-4.52, 4.32, 27.48], [-4.47, -2.17, 28.71], [-6.94, -1.57, 46.33], [-9.58, -0.08, 46.6], [-9.57, -0.07, 43.67], [-6.94, -1.57, 43.54], [-6.95, -1.57, 40.61], [-9.59, -0.07, 40.61], [-9.59, -0.07, 37.62], [-6.95, -1.57, 37.62], [-6.95, -1.57, 34.62], [-9.59, -0.07, 34.62], [-9.5, -0.27, 31.74], [-6.95, -1.56, 31.74], [-7.08, -2.37, 27.53], [-9.38, -0.85, 28.48], [-8.05, 2.42, 46.33], [-8.47, -4.07, 46.6], [-8.46, -4.06, 43.67], [-8.05, 2.42, 43.54], [-8.06, 2.42, 40.61], [-8.47, -4.07, 40.61], [-8.47, -4.07, 37.62], [-8.06, 2.42, 37.62], [-8.06, 2.42, 34.62], [-8.47, -4.07, 34.62], [-8.51, -4.01, 31.86], [-8.13, 2.42, 31.32], [-8.68, 1.82, 28.62], [-11.14, 2.87, 27.62], [-11.11, -2.57, 46.33], [-13.74, -1.08, 46.6], [-13.73, -1.07, 43.67], [-11.11, -2.57, 43.54], [-11.11, -2.57, 40.61], [-13.75, -1.07, 40.61], [-13.75, -1.07, 37.62], [-11.11, -2.57, 37.62], [-11.11, -2.57, 34.62], [-13.75, -1.07, 34.62], [-13.77, -1.2, 31.73], [-11.09, -2.71, 31.67], [-11.18, -3.12, 27.57], [-13.66, -1.42, 28.84], [-12.22, 1.42, 46.33], [-12.63, -5.07, 46.6], [-12.62, -5.06, 43.67], [-12.22, 1.43, 43.54], [-12.22, 1.43, 40.61], [-12.64, -5.07, 40.61], [-12.64, -5.07, 37.62], [-12.22, 1.43, 37.62], [-12.22, 1.43, 34.62], [-12.64, -5.07, 34.62], [-12.8, -4.98, 31.86], [-12.12, 1.38, 31.6], [-11.7, 0.48, 29.11], [-13.26, -5.48, 27.44]], "relaxed_positions_A": [[-4.48, 5.14, 7.16], [-2.26, 7.45, 8.08], [-4.4, -0.47, 8.05], [-6.68, 0.95, 9.16], [-2.2, 1.04, 9.2], [-4.47, 2.96, 10.01], [-8.86, 2.89, 10.05], [-2.17, 5.42, 10.86], [-6.71, 5.44, 10.85], [-6.65, -0.03, 11.9], [-2.23, -0.03, 11.91], [-4.44, 1.83, 12.84], [-8.89, 1.83, 12.84], [-2.22, 3.63, 13.84], [-6.66, 3.63, 13.84], [-6.66, -1.85, 14.74], [-4.44, 6.14, 14.74], [-4.44, 0.65, 15.63], [-8.89, 0.65, 15.63], [-2.22, 2.45, 16.64], [-6.66, 2.45, 16.64], [-8.89, 4.25, 17.64], [-4.44, 4.25, 17.64], [-4.44, -1.24, 18.53], [-2.22, 6.75, 18.53], [-2.22, 1.27, 19.43], [-6.66, 1.27, 19.43], [-8.88, 3.06, 20.43], [-4.44, 3.06, 20.41], [-6.66, 4.87, 21.43], [-2.21, 4.86, 21.44], [-2.15, -0.64, 22.39], [-6.73, -0.57, 22.36], [-8.95, 1.94, 23.22], [-4.42, 1.86, 23.17], [-6.68, 3.66, 24.16], [-2.19, 3.7, 24.16], [-4.43, 5.29, 25.17], [-6.64, -2.53, 25.11], [-4.28, -0.21, 25.77], [-11.14, -2.85, 7.16], [-8.93, -0.54, 8.08], [-13.28, -0.47, 8.05], [-15.57, 0.95, 9.16], [-11.09, 1.04, 9.2], [-11.14, -5.03, 10.01], [-15.52, -5.1, 10.05], [-8.84, -2.57, 10.86], [-13.37, -2.55, 10.85], [-15.54, -0.03, 11.9], [-11.12, -0.03, 11.91], [-13.33, 1.83, 12.84], [-15.55, -6.16, 12.84], [-8.89, -4.36, 13.84], [-13.33, -4.36, 13.84], [-15.55, -1.85, 14.74], [-11.11, -1.85, 14.74], [-13.33, 0.65, 15.63], [-15.55, -7.34, 15.63], [-11.11, 2.45, 16.64], [-13.33, -5.54, 16.64], [-15.55, -3.74, 17.64], [-11.11, -3.74, 17.64], [-13.33, -1.24, 18.53], [-8.89, -1.24, 18.53], [-11.11, 1.27, 19.43], [-13.33, -6.72, 19.43], [-15.55, -4.94, 20.43], [-11.11, -4.93, 20.41], [-13.33, -3.11, 21.44], [-8.9, -3.1, 21.4], [-11.06, -0.59, 22.36], [-15.6, -0.61, 22.39], [-15.53, -6.1, 23.21], [-13.31, 1.93, 23.2], [-13.35, -4.27, 24.16], [-8.88, -4.16, 24.14], [-11.16, -2.55, 25.17], [-15.54, -2.6, 25.22], [-13.31, -0.05, 25.78], [-16.37, 0.42, 46.45], [-1.24, 1.92, 46.72], [-1.23, 1.93, 43.79], [-16.37, 0.43, 43.66], [-16.38, 0.43, 40.73], [-1.24, 1.92, 40.73], [-1.24, 1.92, 37.74], [-16.38, 0.43, 37.74], [-16.38, 0.43, 34.74], [-1.24, 1.92, 34.74], [-1.51, 2.18, 31.96], [-16.28, 0.5, 31.69], [-16.02, 0.15, 28.87], [-2.15, 2.2, 27.49], [-15.26, -3.57, 46.45], [-2.35, 5.91, 46.72], [-2.34, 5.92, 43.79], [-15.26, -3.57, 43.66], [-15.27, -3.57, 40.73], [-2.35, 5.92, 40.73], [-2.35, 5.92, 37.74], [-15.27, -3.57, 37.74], [-15.27, -3.57, 34.74], [-2.35, 5.92, 34.74], [-2.34, 5.92, 31.51], [-15.34, -3.62, 31.74], [-15.67, -3.61, 27.47], [-2.36, 6.17, 28.68], [-2.76, -0.58, 46.45], [-5.4, 0.92, 46.72], [-5.39, 0.93, 43.79], [-2.77, -0.57, 43.66], [-2.77, -0.57, 40.73], [-5.41, 0.92, 40.73], [-5.41, 0.92, 37.74], [-2.77, -0.57, 37.74], [-2.77, -0.57, 34.74], [-5.41, 0.92, 34.74], [-5.47, 0.99, 31.88], [-2.71, -0.36, 31.76], [-2.4, -0.28, 28.93], [-6.47, 2.1, 27.16], [-3.88, 3.42, 46.45], [-6.51, 4.91, 46.72], [-6.5, 4.92, 43.79], [-3.88, 3.42, 43.66], [-3.88, 3.42, 40.73], [-6.52, 4.92, 40.73], [-6.52, 4.92, 37.74], [-3.88, 3.42, 37.74], [-3.88, 3.42, 34.74], [-6.52, 4.92, 34.74], [-6.58, 5.04, 31.45], [-4.02, 3.5, 31.64], [-4.54, 4.24, 27.43], [-4.5, -2.17, 28.73], [-6.93, -1.57, 46.45], [-9.57, -0.08, 46.72], [-9.56, -0.07, 43.79], [-6.93, -1.57, 43.66], [-6.94, -1.57, 40.73], [-9.57, -0.07, 40.73], [-9.57, -0.07, 37.74], [-6.94, -1.57, 37.74], [-6.94, -1.57, 34.74], [-9.57, -0.07, 34.74], [-9.48, -0.28, 31.63], [-6.92, -1.56, 31.87], [-7.13, -2.33, 27.48], [-9.38, -0.8, 28.65], [-8.04, 2.42, 46.45], [-8.46, -4.07, 46.72], [-8.45, -4.07, 43.79], [-8.04, 2.42, 43.66], [-8.05, 2.42, 40.73], [-8.46, -4.07, 40.73], [-8.46, -4.07, 37.74], [-8.05, 2.42, 37.74], [-8.05, 2.42, 34.74], [-8.46, -4.07, 34.74], [-8.48, -4.03, 31.91], [-8.1, 2.43, 31.41], [-8.65, 1.86, 28.63], [-11.1, 2.93, 27.7], [-11.09, -2.57, 46.45], [-13.73, -1.08, 46.72], [-13.72, -1.07, 43.79], [-11.1, -2.57, 43.66], [-11.1, -2.57, 40.73], [-13.74, -1.07, 40.73], [-13.74, -1.07, 37.74], [-11.1, -2.57, 37.74], [-11.1, -2.57, 34.74], [-13.74, -1.07, 34.74], [-13.76, -1.14, 31.76], [-11.09, -2.71, 31.8], [-11.24, -3.19, 27.54], [-13.64, -1.37, 28.91], [-12.21, 1.42, 46.45], [-12.62, -5.07, 46.72], [-12.61, -5.06, 43.79], [-12.21, 1.42, 43.66], [-12.21, 1.42, 40.73], [-12.63, -5.07, 40.73], [-12.63, -5.07, 37.74], [-12.21, 1.42, 37.74], [-12.21, 1.42, 34.74], [-12.63, -5.07, 34.74], [-12.78, -4.98, 31.91], [-12.12, 1.38, 31.7], [-11.72, 0.58, 29.11], [-13.26, -5.44, 27.56]], "largest_force_eV_per_A": 0.076}, "notes_on_the_results": {"warnings": ["RbLaSe₂'s bare levels, and so the dipole, are those of its partly filled plane, and may be far from a real surface's. So may the line-up, where the crystals hardly bond.", "The joined cell has rearranged, moving an atom of I in LiI by 2.2 Å, and another search could end elsewhere.", "The crystals have begun to react or mix, and the values include that. These atoms have lost at least half of their shortest bonds to their own crystal, and are bonded to the other: 1 I of LiI (from Li to La)."]}, "run_times": ["structure search with the learned potential PET-MAD and D3 (192 atoms): 192 s on 16 vCPUs (Intel Xeon).", "r²SCAN+rVV10 potentials and edges of a bulk crystal in our DFT code, 2 runs (2 to 4 atoms): 4 to 5 s each on 16 vCPUs (AMD EPYC).", "HSE06 band edges of a bulk crystal in our DFT code, 2 runs (2 to 4 atoms): 6 to 10 s each on 16 vCPUs (AMD EPYC).", "r²SCAN+rVV10 relaxation of a slab in our DFT code, 3 runs (80 to 192 atoms): 47 to 592 s each on 16 vCPUs (AMD EPYC, Intel Xeon).", "r²SCAN+rVV10 single point of a slab in our DFT code, 3 runs (80 to 192 atoms): 137 to 650 s each on 16 vCPUs (Intel Xeon)."]}